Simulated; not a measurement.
{"formula": "Ti3Mo3Sb2", "space_group": "R32", "property": "orbital make-up of the electronic states", "method": {"name": "r²SCAN, with Löwdin's projections of the states", "program": "our DFT code", "known_error": "In our tests on 61 crystals, our DFT code and VASP agreed within 0.05 eV on a centre and 1 point on a share nine times in ten, but another choice of orbitals often changes a share by 10 to 60% of itself, and typically moves a centre by 0.1 eV, or by 0.3 for an early metal's d and 0.7 for a metal's p."}, "notes": ["Our DFT code projects the states on free atoms' orbitals, made orthogonal by Löwdin's method, and our own script averages over energy, so counts and shares are approximate.", "A shell's centre is the mean energy of the middle 80% of its filled states, over all its element's atoms, and its marks are the means around their 10% and 90% points. Its count includes its share of the bonds, so a formally empty shell has one too.", "Energies are from the Fermi level, and states are counted down to −17 eV. A shell may have gaps between its marks, so its centre is a mean and needn't be a level. Weight in a distant band can pull a mark far out, and the centre too.", "Densities of states are of both spins, and are converged to about 5%, except beside narrow peaks and in dips. Those at the Fermi level are averaged over about 0.1 eV, so beside a steep edge they take in its tail.", "The rest of the states lies in shells that aren't named, such as most elements' outer s, or in no orbital, as between the atoms. Most metals' empty p shells aren't projected on, so their neighbours' counts and shares take in part of that weight.", "These states are calculated without spin–orbit coupling, which would split Sb 5p."], "values": {"filled_shells": {"Ti 3d": {"electrons_per_atom": 3.0, "centre_eV": -1.7, "lower_mark_eV": -4.5, "upper_mark_eV": -0.3}, "Mo 4d": {"electrons_per_atom": 5.5, "centre_eV": -2.08, "lower_mark_eV": -4.7, "upper_mark_eV": -0.6}, "Sb 5s": {"electrons_per_atom": 1.4, "centre_eV": -10.83, "lower_mark_eV": -11.3, "upper_mark_eV": -8.6}, "Sb 5p": {"electrons_per_atom": 3.5, "centre_eV": -4.4, "lower_mark_eV": -5.8, "upper_mark_eV": -1.9}}, "states_at_the_fermi_level_per_eV_per_atom": 0.48, "mean_states_per_eV_per_atom_in_ranges_from_the_fermi_level": {"−1.5 to 0 eV": 0.95, "−0.3 to 0 eV": 0.71, "0 to 0.3 eV": 0.41, "0 to 1.5 eV": 0.56}, "shares_at_the_fermi_level_percent": {"Ti 3d": 54, "Mo 4d": 37, "Sb 5p": 2, "the rest": 7}, "states_at_the_fermi_level_per_eV_per_atom_of_its_element": {"Ti 3d": 0.69, "Mo 4d": 0.47, "Sb 5s": 0.006, "Sb 5p": 0.044}}, "structure": {"cell": {"a": 7.227, "c": 8.84}, "sites": [["Ti", "9d", 0.7428, 0, 0], ["Mo", "9e", 0.2463, 0, 0.5], ["Sb", "6c", 0, 0, 0.2418]], "relaxed_in": "r²SCAN", "starting_structure": "a guess, made by putting other elements into another crystal's structure, and relaxing or resizing it with learned potentials"}, "ground_state": {"method": "r²SCAN", "program": "our DFT code", "energy_above_hull_meV_per_atom": 7, "magnetic_order": "none"}, "notes_on_the_results": {"notes": ["Within 1.5 eV of the Fermi level the density of states, per eV and atom and averaged over about 0.1 eV, is highest (1.31) at −0.40 eV. It stays above half of that from −2.73 to −0.12 eV, which reaches beyond those 1.5 eV. Within 1.5 eV of the Fermi level it is lowest (0.38) at +0.10 eV."]}, "run_times": {"this_property": ["Our DFT code, r²SCAN single point with density of states (8 atoms, 7×7×7 k-mesh, 13×13×13 k-mesh for the density of states): 24 s on 16 vCPUs (AMD EPYC)."]}}